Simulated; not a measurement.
{"material": "I-43d Th₃P₄(100) on Pm-3m SrTiO₃(100)", "family": "junctions of semiconductors and insulators", "design": {"substrate": "SrTiO3", "film": "Th3P4", "fit": 1}, "method": "One abrupt interface between two stoichiometric slabs in vacuum, at 0 K, with the film strained to the substrate. Indices are on the axes of each space group's standard setting. Each crystal was relaxed beforehand in r²SCAN+rVV10 in VASP. The learned potential PET-MAD ranked its faces and endings, and with D3 chose the arrangement, and but for magnetic metals and some other magnets set the film's thinning and inner displacements and each slab's far face, which DFT holds as they are. r²SCAN+rVV10 in our DFT code (PAW, 480 eV, dipole correction) relaxed up to 6 Å on each side of the interface, and the same atoms of each slab alone, for up to three pairs of endings. The values are those of the pair with the highest work of separation less the cost of its two cuts, which is the potential's less what the bare slabs gain in DFT. Band edges are those of the unstrained bulk crystals in HSE06, plus any spin–orbit shift from r²SCAN in VASP, lined up by the atoms' potentials in each slab's middle, and followed to the interface along any field there.", "check_against_measurements": {"summary": "The valence offsets were compared with published measurements on 103 pairs, whatever face was measured, and the conduction offsets on 40, many of them derived from measured gaps. They were 0.91 and 0.93 eV off (root mean square). Half of the valence offsets were within 0.38 eV, but 19 missed by over 1 eV, and the worst by 3.9 eV. Sorted afterwards, those with a face that is said to be made neutral by a partly filled plane, or with a warning of a field, did no better than predicting no change, and those with a gap of over 6 eV were about 1.2 eV off. The work and the dipole are unchecked. About a fifth of the library was added after this comparison: most of its magnets, ordered alloys and semimetals, every crystal of over 24 atoms, and those with Pr, Nd or a noble gas.", "properties": {"valence offset": {"bar": "missed, with a mean error in a change of 0.92 eV, against a bar of 0.35 and 1.76 for predicting no change", "least_change_taken_as_resolved": "0.95 eV"}, "conduction offset": {"bar": "missed, with a mean error in a change of 0.70 eV, against a bar of 0.35 and 1.42 for predicting no change", "least_change_taken_as_resolved": "0.95 eV"}}}, "warnings": ["Nothing tests how far the two crystals would react in time, or whether this interface could be grown. Other faces, endings or oxygen contents can give very different values."], "caution": "Some of these results are doubtful; see the notes after them.", "substrate": {"formula": "SrTiO3", "space_group": "Pm-3m", "lattice_lengths_A": [3.902, 3.902, 3.902], "face": "(100)", "cells_in_the_ending": 1, "outer_planes_before_relaxing": "TiO₂, SrO at 2.0 Å", "on_the_relaxed_bare_face": "each element's outermost atom lies at a depth of 0.0 Å for O, 0.1 Å for Ti and 1.8 Å for Sr", "hse06_gap_eV": 3.34, "r2scan_rvv10_gap_without_spin_orbit_coupling_eV": 2.27, "spin_orbit_coupling_included": true, "bare_ionisation_energy_eV": 7.16, "bare_electron_affinity_eV": 3.83}, "film": {"formula": "Th3P4", "space_group": "I-43d", "lattice_lengths_A": [8.649, 8.649, 8.649], "face": "(100)", "cells_in_the_ending": 1, "outer_planes_before_relaxing": "Th, P₂ at 0.7 Å, Th at 1.1 Å, P₂ at 1.5 Å (the cut goes through a plane of Th₂, and leaves it partly filled, with Th)", "on_the_relaxed_bare_face": "each element's outermost atom lies at a depth of 0.0 Å for Th and 0.2 Å for P", "note": "The lattice lengths are the unstrained crystal's, and the bare levels the strained film's.", "hse06_gap_eV": 0.55, "r2scan_rvv10_gap_without_spin_orbit_coupling_eV": 0.49, "spin_orbit_coupling_included": true, "bare_ionisation_energy_eV": 3.96, "bare_electron_affinity_eV": 3.42}, "fit": "1 cell of Th₃P₄(100) on 5 of SrTiO₃(100), with [001] along [012], in 76.1 Å² and 202 atoms; the film is strained by +0.9% and +0.9% in the plane and −0.5% along its normal", "values": {"valence_offset_eV": 2.81, "conduction_offset_eV": 0.03, "work_of_separation_J_per_m2": 1.89, "shortest_distance_across_A": 2.35, "interface_dipole_eV": -0.39, "alignment": "between types I and II, as the two conduction edges are nearly level"}, "standard_errors": {}, "definitions": {"valence_offset_eV": "The film's valence edge less the substrate's.", "conduction_offset_eV": "The film's conduction edge less the substrate's.", "work_of_separation_J_per_m2": "The energy to part the interface into two relaxed slabs, with the film still strained.", "shortest_distance_across_A": "The shortest distance between an atom of the substrate and one of the film.", "interface_dipole_eV": "How far joining raises the film's levels against the substrate's, from where a common vacuum level puts them."}, "search": ["the learned potential PET-MAD, with D3's dispersion, relaxed 32 placings of 2 pairs of endings, and has a work of separation of 2.17 J/m² for this one", "SrTiO₃ ends, before relaxing and in one cell of its face, in TiO₂, SrO at 2.0 Å", "Th₃P₄ ends, before relaxing and in one cell of its face, in Th, P₂ at 0.7 Å, Th at 1.1 Å, P₂ at 1.5 Å (the cut goes through a plane of Th₂, and leaves it partly filled, with Th)"], "other_endings": ["in the same DFT with SrTiO₃ ending in SrO, TiO₂ at 2.0 Å, which ranks 0.71 J/m² behind: valence offset +2.84 eV, conduction offset +0.05 eV, dipole +2.21 eV and work of separation 1.19 J/m², with a bare ionisation energy of 4.59 eV for SrTiO₃ and Th–O nearest across (its joined cell's furthest atom, of O, moved 0.61 Å; less sure, for the start of a reaction or of mixing)"], "bonding": "shortest distance across 2.35 Å (Th–O, the film's atom first); contacts within 1.17 times their covalent radii and 0.7 Å of both atoms' shortest: Th–O 10.5 per nm² at 2.35–2.80 Å, P–Ti 5.3 per nm² at 2.42–2.73 Å", "structure": {"cell_A": [[3.902, 7.804, 0.0], [-7.804, 3.902, 0.0], [0.0, 0.0, 56.0]], "symbols": "Sr O Ti O O Sr O Ti O O Sr O Ti O O Sr O Ti O O Sr O Ti O O Sr O Ti O O Sr O Ti O O Sr O Ti O O Sr O Ti O O Sr O Ti O O Sr O Ti O O Sr O Ti O O Sr O Ti O O Sr O Ti O O Sr O Ti O O Sr O Ti O O Sr O Ti O O Sr O Ti O O Sr O Ti O O Sr O Ti O O Sr O Ti O O Sr O Ti O O Sr O Ti O O Sr O Ti O O Sr O Ti O O Th P P Th P P Th Th P P Th P P Th Th P P Th P P Th Th P P Th P P Th Th P P Th P P Th Th P P Th P P Th Th P P Th P P Th Th P P Th P P Th Th P P Th P P Th Th P P Th P P Th Th P P Th P P Th", "substrate_atoms": 125, "positions_from_the_learned_potential_A": [[-3.9, 3.9, 7.12], [-1.95, 5.85, 6.91], [-1.95, 5.85, 8.81], [-3.9, 5.85, 8.86], [-1.95, 3.9, 8.86], [-3.9, 3.9, 10.87], [-1.95, 5.85, 10.82], [-1.95, 5.85, 12.76], [-3.9, 5.85, 12.76], [-1.95, 3.9, 12.76], [-3.9, 3.9, 14.71], [-1.95, 5.85, 14.71], [-1.95, 5.85, 16.66], [-3.9, 5.85, 16.66], [-1.95, 3.9, 16.66], [-3.9, 3.9, 18.61], [-1.95, 5.85, 18.61], [-1.95, 5.85, 20.48], [-3.9, 5.87, 20.56], [-1.95, 3.91, 20.51], [-3.95, 3.86, 22.36], [-2.03, 5.66, 22.52], [-1.9, 5.86, 24.28], [-3.86, 5.8, 24.69], [-1.91, 4.01, 24.84], [-3.9, 7.81, 7.12], [-1.95, 9.75, 6.91], [-1.95, 9.76, 8.81], [-3.9, 9.75, 8.86], [-1.95, 7.8, 8.86], [-3.9, 7.8, 10.87], [-1.95, 9.75, 10.82], [-1.95, 9.76, 12.76], [-3.9, 9.76, 12.76], [-1.95, 7.8, 12.76], [-3.9, 7.8, 14.71], [-1.95, 9.76, 14.71], [-1.95, 9.76, 16.66], [-3.9, 9.76, 16.66], [-1.95, 7.8, 16.66], [-3.9, 7.8, 18.61], [-1.95, 9.76, 18.61], [-1.97, 9.75, 20.55], [-3.91, 9.74, 20.54], [-1.94, 7.79, 20.64], [-3.95, 7.83, 22.45], [-2.0, 9.85, 22.49], [-2.02, 9.6, 24.44], [-3.89, 9.9, 24.54], [-2.0, 7.77, 24.25], [-7.8, 3.9, 7.12], [-5.86, 5.85, 6.91], [-5.85, 5.85, 8.81], [-0.0, 1.95, 8.86], [-5.85, 3.9, 8.86], [-7.8, 3.9, 10.87], [-5.85, 5.85, 10.82], [-5.85, 5.85, 12.76], [0.0, 1.95, 12.76], [-5.85, 3.9, 12.76], [0.0, 0.0, 14.71], [-5.85, 5.85, 14.71], [-5.85, 5.85, 16.66], [0.0, 1.95, 16.66], [-5.85, 3.9, 16.66], [0.0, 0.0, 18.61], [-5.85, 5.85, 18.61], [-5.86, 5.84, 20.51], [0.02, 1.95, 20.58], [-5.84, 3.91, 20.53], [-3.9, 11.69, 22.49], [-5.8, 5.77, 22.58], [-5.89, 6.0, 24.45], [0.02, 1.91, 24.53], [-5.92, 3.95, 24.73], [0.0, 3.9, 7.12], [1.95, 5.85, 6.91], [1.95, 5.85, 8.81], [-0.0, 5.85, 8.86], [-5.85, 7.8, 8.86], [0.0, 3.9, 10.87], [1.95, 5.85, 10.82], [1.95, 5.85, 12.76], [0.0, 5.85, 12.76], [1.95, 3.9, 12.76], [0.0, 3.9, 14.71], [1.95, 5.85, 14.71], [1.95, 5.85, 16.66], [0.0, 5.85, 16.66], [1.95, 3.9, 16.66], [0.0, 3.9, 18.61], [1.95, 5.85, 18.61], [1.95, 5.86, 20.56], [-0.01, 5.86, 20.61], [1.94, 3.9, 20.61], [0.01, 3.89, 22.44], [1.99, 5.9, 22.53], [1.85, 5.81, 24.48], [-0.01, 5.89, 24.37], [-5.84, 7.82, 24.32], [0.0, 7.81, 7.12], [-1.95, 1.95, 6.91], [-1.95, 1.95, 8.81], [-0.0, 9.75, 8.86], [1.95, 7.8, 8.86], [0.0, 7.8, 10.87], [-1.95, 1.95, 10.82], [-1.95, 1.95, 12.76], [-3.9, 1.95, 12.76], [1.95, 7.8, 12.76], [0.0, 7.8, 14.71], [-1.95, 1.95, 14.71], [-1.95, 1.95, 16.66], [-3.9, 1.95, 16.66], [1.95, 7.8, 16.66], [0.0, 7.8, 18.61], [-1.95, 1.95, 18.61], [-1.94, 1.96, 20.54], [0.0, 9.75, 20.58], [1.96, 7.81, 20.58], [0.06, 7.86, 22.49], [-1.9, 2.04, 22.52], [-1.92, 1.91, 24.49], [-3.9, 2.18, 24.3], [2.04, 7.81, 24.5], [-1.74, 1.88, 49.09], [-3.71, 3.63, 48.73], [0.33, 7.63, 48.92], [-1.86, 5.81, 48.14], [-4.14, 7.47, 47.87], [0.22, 3.77, 48.03], [-5.81, 5.2, 47.25], [2.07, 5.98, 47.29], [-2.85, 10.28, 46.63], [-1.07, 1.01, 46.57], [-0.08, 9.56, 46.25], [-3.19, 4.63, 45.75], [-0.62, 6.73, 45.76], [-3.4, 7.63, 45.1], [-0.5, 3.67, 45.12], [2.03, 5.35, 44.48], [-5.92, 5.94, 44.49], [-3.88, 11.5, 44.07], [-2.25, 1.67, 43.65], [-1.61, 9.62, 43.65], [0.02, 7.1, 42.98], [-3.88, 4.19, 42.98], [-0.89, 4.36, 42.31], [-2.97, 6.93, 42.31], [-5.84, 7.6, 41.91], [2.63, 6.56, 41.51], [-6.5, 4.73, 41.51], [-1.44, 1.74, 40.83], [-2.43, 9.55, 40.83], [-3.81, 3.38, 40.16], [-0.06, 7.92, 40.16], [-1.93, 5.65, 39.75], [-4.21, 7.52, 39.35], [0.34, 3.77, 39.35], [-5.83, 5.15, 38.68], [1.97, 6.14, 38.68], [-2.85, 10.21, 38.0], [-1.02, 1.08, 38.0], [0.02, 9.55, 37.61], [-3.22, 4.61, 37.2], [-0.64, 6.68, 37.2], [-3.39, 7.6, 36.53], [-0.48, 3.7, 36.53], [2.04, 5.33, 35.86], [-5.91, 5.96, 35.86], [-3.88, 11.5, 35.45], [-2.25, 1.67, 35.05], [-1.61, 9.62, 35.05], [0.02, 7.1, 34.38], [-3.88, 4.19, 34.38], [-0.89, 4.36, 33.7], [-2.97, 6.93, 33.7], [-5.84, 7.6, 33.3], [2.63, 6.56, 32.9], [-6.5, 4.73, 32.9], [-1.44, 1.74, 32.23], [-2.43, 9.55, 32.23], [-3.81, 3.38, 31.56], [-0.06, 7.92, 31.55], [-1.91, 5.66, 31.13], [-4.22, 7.52, 30.72], [0.34, 3.79, 30.68], [-5.88, 5.12, 30.04], [2.0, 6.18, 30.0], [-2.89, 10.22, 29.49], [-0.99, 1.09, 29.46], [0.0, 9.48, 29.13], [-3.14, 4.63, 28.68], [-0.7, 6.69, 28.57], [-3.48, 7.59, 27.97], [-0.36, 3.85, 27.86], [2.08, 5.5, 27.15], [-5.95, 5.94, 27.23], [-3.94, 11.58, 26.35], [-2.15, 1.77, 26.92], [-1.79, 9.58, 26.88], [-3.96, 3.87, 26.03]], "relaxed_positions_A": [[-3.9, 3.9, 7.12], [-1.95, 5.85, 6.91], [-1.95, 5.85, 8.81], [-3.9, 5.85, 8.86], [-1.95, 3.9, 8.86], [-3.9, 3.9, 10.87], [-1.95, 5.85, 10.82], [-1.95, 5.85, 12.76], [-3.9, 5.85, 12.76], [-1.95, 3.9, 12.76], [-3.9, 3.9, 14.71], [-1.95, 5.85, 14.71], [-1.95, 5.85, 16.66], [-3.9, 5.85, 16.66], [-1.95, 3.9, 16.66], [-3.9, 3.9, 18.61], [-1.95, 5.85, 18.61], [-1.95, 5.84, 20.5], [-3.9, 5.87, 20.55], [-1.96, 3.91, 20.51], [-3.94, 3.86, 22.39], [-2.03, 5.7, 22.51], [-1.9, 5.86, 24.28], [-3.86, 5.79, 24.66], [-1.96, 3.98, 24.68], [-3.9, 7.81, 7.12], [-1.95, 9.75, 6.91], [-1.95, 9.76, 8.81], [-3.9, 9.75, 8.86], [-1.95, 7.8, 8.86], [-3.9, 7.8, 10.87], [-1.95, 9.75, 10.82], [-1.95, 9.76, 12.76], [-3.9, 9.76, 12.76], [-1.95, 7.8, 12.76], [-3.9, 7.8, 14.71], [-1.95, 9.76, 14.71], [-1.95, 9.76, 16.66], [-3.9, 9.76, 16.66], [-1.95, 7.8, 16.66], [-3.9, 7.8, 18.61], [-1.95, 9.76, 18.61], [-1.97, 9.75, 20.57], [-3.91, 9.74, 20.53], [-1.94, 7.79, 20.63], [-3.96, 7.82, 22.49], [-2.0, 9.87, 22.5], [-2.02, 9.6, 24.46], [-3.91, 9.93, 24.55], [-2.02, 7.78, 24.24], [-7.8, 3.9, 7.12], [-5.86, 5.85, 6.91], [-5.85, 5.85, 8.81], [-0.0, 1.95, 8.86], [-5.85, 3.9, 8.86], [-7.8, 3.9, 10.87], [-5.85, 5.85, 10.82], [-5.85, 5.85, 12.76], [0.0, 1.95, 12.76], [-5.85, 3.9, 12.76], [0.0, 0.0, 14.71], [-5.85, 5.85, 14.71], [-5.85, 5.85, 16.66], [0.0, 1.95, 16.66], [-5.85, 3.9, 16.66], [0.0, 0.0, 18.61], [-5.85, 5.85, 18.61], [-5.87, 5.84, 20.54], [0.02, 1.95, 20.57], [-5.84, 3.91, 20.52], [-3.91, 11.68, 22.54], [-5.8, 5.76, 22.56], [-5.93, 5.98, 24.47], [0.01, 1.87, 24.49], [-5.9, 3.95, 24.72], [0.0, 3.9, 7.12], [1.95, 5.85, 6.91], [1.95, 5.85, 8.81], [-0.0, 5.85, 8.86], [-5.85, 7.8, 8.86], [0.0, 3.9, 10.87], [1.95, 5.85, 10.82], [1.95, 5.85, 12.76], [0.0, 5.85, 12.76], [1.95, 3.9, 12.76], [0.0, 3.9, 14.71], [1.95, 5.85, 14.71], [1.95, 5.85, 16.66], [0.0, 5.85, 16.66], [1.95, 3.9, 16.66], [0.0, 3.9, 18.61], [1.95, 5.85, 18.61], [1.95, 5.86, 20.6], [-0.02, 5.86, 20.6], [1.93, 3.89, 20.61], [-0.0, 3.88, 22.49], [2.0, 5.89, 22.51], [1.86, 5.79, 24.6], [-0.01, 5.88, 24.35], [-5.85, 7.81, 24.29], [0.0, 7.81, 7.12], [-1.95, 1.95, 6.91], [-1.95, 1.95, 8.81], [-0.0, 9.75, 8.86], [1.95, 7.8, 8.86], [0.0, 7.8, 10.87], [-1.95, 1.95, 10.82], [-1.95, 1.95, 12.76], [-3.9, 1.95, 12.76], [1.95, 7.8, 12.76], [0.0, 7.8, 14.71], [-1.95, 1.95, 14.71], [-1.95, 1.95, 16.66], [-3.9, 1.95, 16.66], [1.95, 7.8, 16.66], [0.0, 7.8, 18.61], [-1.95, 1.95, 18.61], [-1.95, 1.94, 20.56], [0.0, 9.75, 20.58], [1.95, 7.81, 20.57], [0.06, 7.83, 22.52], [-1.91, 2.02, 22.51], [-1.97, 1.87, 24.49], [-3.91, 2.13, 24.32], [2.01, 7.79, 24.52], [-1.72, 1.89, 49.12], [-3.7, 3.63, 48.76], [0.35, 7.64, 48.95], [-1.84, 5.82, 48.17], [-4.12, 7.47, 47.9], [0.24, 3.77, 48.06], [-5.79, 5.2, 47.28], [2.09, 5.98, 47.32], [-2.83, 10.28, 46.67], [-1.05, 1.02, 46.61], [-0.06, 9.56, 46.28], [-3.17, 4.63, 45.78], [-0.6, 6.74, 45.79], [-3.38, 7.63, 45.13], [-0.48, 3.67, 45.15], [2.05, 5.36, 44.52], [-5.9, 5.95, 44.52], [-3.86, 11.5, 44.1], [-2.24, 1.68, 43.69], [-1.59, 9.62, 43.69], [0.04, 7.11, 43.02], [-3.86, 4.19, 43.01], [-0.88, 4.37, 42.34], [-2.95, 6.94, 42.34], [-5.82, 7.6, 41.94], [2.65, 6.56, 41.54], [-6.48, 4.74, 41.54], [-1.42, 1.75, 40.87], [-2.41, 9.55, 40.87], [-3.79, 3.38, 40.19], [-0.04, 7.92, 40.19], [-1.91, 5.65, 39.79], [-4.19, 7.53, 39.39], [0.36, 3.77, 39.39], [-5.82, 5.16, 38.71], [1.99, 6.15, 38.71], [-2.83, 10.22, 38.04], [-1.0, 1.08, 38.04], [0.03, 9.55, 37.64], [-3.2, 4.61, 37.24], [-0.63, 6.69, 37.24], [-3.37, 7.6, 36.57], [-0.46, 3.7, 36.56], [2.06, 5.33, 35.89], [-5.89, 5.97, 35.89], [-3.87, 11.5, 35.49], [-2.24, 1.68, 35.08], [-1.59, 9.62, 35.08], [0.04, 7.11, 34.41], [-3.86, 4.19, 34.41], [-0.88, 4.37, 33.73], [-2.95, 6.94, 33.74], [-5.82, 7.6, 33.34], [2.65, 6.56, 32.94], [-6.48, 4.74, 32.94], [-1.42, 1.75, 32.26], [-2.41, 9.55, 32.26], [-3.79, 3.38, 31.59], [-0.04, 7.92, 31.59], [-1.92, 5.66, 31.2], [-4.2, 7.54, 30.75], [0.38, 3.79, 30.76], [-5.86, 5.12, 30.06], [2.02, 6.21, 30.05], [-2.86, 10.21, 29.42], [-0.96, 1.11, 29.44], [0.04, 9.48, 29.15], [-3.16, 4.64, 28.71], [-0.67, 6.69, 28.65], [-3.42, 7.55, 28.02], [-0.37, 3.86, 28.01], [2.09, 5.47, 27.12], [-5.94, 5.96, 27.2], [-3.93, 11.59, 26.47], [-2.1, 1.85, 26.9], [-1.78, 9.6, 26.9], [-3.95, 3.89, 26.03]], "largest_force_eV_per_A": 0.046}, "notes_on_the_results": {"warnings": ["The slab of SrTiO₃ carries a field, by which its levels are put 0.17 eV lower at the interface than in its middle. The values are less sure for that.", "Th₃P₄'s bare levels, and so the dipole, are those of its partly filled plane, and may be far from a real surface's. So may the line-up, where the crystals hardly bond."]}, "run_times": ["structure search with the learned potential PET-MAD and D3 (202 atoms): 522 s on 16 vCPUs (Intel Xeon).", "r²SCAN+rVV10 potentials and edges of a bulk crystal in our DFT code, 2 runs (5 to 14 atoms): 4 to 12 s each on 16 vCPUs (AMD EPYC).", "HSE06 band edges of a bulk crystal in our DFT code, 2 runs (5 to 14 atoms): 5 to 38 s each on 16 vCPUs (AMD EPYC, Intel Xeon).", "r²SCAN+rVV10 relaxation of a slab in our DFT code, 5 runs (77 to 202 atoms): 87 to 873 s each on 16 vCPUs (Intel Xeon).", "r²SCAN+rVV10 single point of a slab in our DFT code, 2 runs (202 atoms): 474 to 552 s each on 60 vCPUs (Intel Xeon).", "r²SCAN+rVV10 single point of a slab in our DFT code, 3 runs (77 to 125 atoms): 81 to 266 s each on 16 vCPUs (AMD EPYC, Intel Xeon)."]}